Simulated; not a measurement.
{"material": "P6₃/mmc BN(0001) on I-42d SiO₂(101)", "family": "junctions of semiconductors and insulators", "design": {"substrate": "SiO2 I-42d", "film": "BN", "fit": 1}, "method": "One abrupt interface between two stoichiometric slabs in vacuum, at 0 K, with the film strained to the substrate. Indices are on the axes of each space group's standard setting. Each crystal was relaxed beforehand in r²SCAN+rVV10 in VASP. The learned potential PET-MAD ranked its faces and endings, and with D3 chose the arrangement, and but for magnetic metals and some other magnets set the film's thinning and inner displacements and each slab's far face, which DFT holds as they are. r²SCAN+rVV10 in our DFT code (PAW, 480 eV, dipole correction) relaxed up to 6 Å on each side of the interface, and the same atoms of each slab alone, for up to three pairs of endings. The values are those of the pair with the highest work of separation less the cost of its two cuts, which is the potential's less what the bare slabs gain in DFT. That pair's bare substrate is then looked up in a table, made once beforehand, of the slabs that this library's calculations relaxed for the same cut of that face. The lowest in the same cell and on the same k-mesh is taken, unless one on another mesh, or in a smaller cell that tiles this one, is clearly lower. Any with more paired anions is passed over. The table's slab is run as it stands, in this cell and on this k-mesh, and here it's 1.31 J/m² lower than the search's own. So the work of separation, the substrate's bare levels and the dipole are that slab's. The bare film is the search's own, and may not be its lowest. The film is then joined to that slab again, as it is wherever under 0.5 J/m² of work is left. On that build the new cell ends 0.44 J/m² below the first, so it's reported, and its positions from the learned potential are that placing's. The single points of both bare slabs are then that build's too, as are the bulk runs that line the slabs up. HSE06's edges are from an earlier build, and keep the places that they have there against the middle of r²SCAN+rVV10's gap. Band edges are those of the unstrained bulk crystals in HSE06, plus any spin–orbit shift, lined up by the atoms' potentials in each slab's middle, and followed to the interface along any field there.", "check_against_measurements": {"summary": "The valence offsets were compared with published measurements on 103 pairs, whatever face was measured, and the conduction offsets on 40, many of them derived from measured gaps. They were 0.91 and 0.93 eV off (root mean square). Half of the valence offsets were within 0.38 eV, but 19 missed by over 1 eV, and the worst by 3.9 eV. Sorted afterwards, those with a face that is said to be made neutral by a partly filled plane, or with a warning of a field, did no better than predicting no change, and those with a gap of over 6 eV were about 1.2 eV off. The work and the dipole are unchecked. About a fifth of the library was added after this comparison: most of its magnets, ordered alloys and semimetals, every crystal of over 24 atoms, and those with Pr, Nd or a noble gas.", "properties": {"valence offset": {"bar": "missed, with a mean error in a change of 0.92 eV, against a bar of 0.35 and 1.76 for predicting no change", "least_change_taken_as_resolved": "0.95 eV"}, "conduction offset": {"bar": "missed, with a mean error in a change of 0.70 eV, against a bar of 0.35 and 1.42 for predicting no change", "least_change_taken_as_resolved": "0.95 eV"}}}, "known_limit": "Our DFT code often warns that a k-mesh, which is shifted off Γ, lacks the crystal's symmetry. For 107 bulk crystals with that warning, the HSE06 gaps were within 0.1 eV of VASP's. Its effect on the slabs is untested.", "warnings": ["Nothing tests how far the two crystals would react in time, or whether this interface could be grown. Other faces, endings or oxygen contents can give very different values."], "caution": "Some of these results are doubtful; see the notes after them.", "substrate": {"formula": "SiO2", "space_group": "I-42d", "lattice_lengths_A": [4.886, 4.886, 7.298], "face": "(101)", "cells_in_the_ending": 2, "outer_planes_before_relaxing": "O, Si₂O₂ at 1.6 Å, O₂ at 2.0 Å, Si₂O₂ at 2.5 Å", "on_the_relaxed_bare_face": "each element's outermost atom lies at a depth of 0.0 Å for O and 1.2 Å for Si", "hse06_gap_eV": 7.83, "r2scan_rvv10_gap_without_spin_orbit_coupling_eV": 6.54, "spin_orbit_coupling_included": false, "bare_ionisation_energy_eV": 9.96, "bare_electron_affinity_eV": 2.14}, "film": {"formula": "BN", "space_group": "P6_3/mmc", "lattice_lengths_A": [2.502, 2.502, 6.471], "face": "(0001)", "cells_in_the_ending": 1, "outer_planes_before_relaxing": "BN, BN at 3.2 Å", "on_the_relaxed_bare_face": "each element's outermost atom lies at a depth of 0.0 Å for B and 0.0 Å for N", "note": "The lattice lengths are the unstrained crystal's, and the bare levels the strained film's.", "hse06_gap_eV": 5.5, "r2scan_rvv10_gap_without_spin_orbit_coupling_eV": 4.71, "spin_orbit_coupling_included": false, "bare_ionisation_energy_eV": 6.53, "bare_electron_affinity_eV": 1.02}, "fit": "8 cells of BN(0001) on 2 of SiO₂(101), with [11-20] along [010], in 42.9 Å² and 156 atoms; the film is strained by +1.3% and −2.4% in the plane and +0.1% along its normal", "values": {"valence_offset_eV": 3.51, "conduction_offset_eV": 1.18, "work_of_separation_J_per_m2": 0.17, "shortest_distance_across_A": 2.7, "interface_dipole_eV": 0.07, "alignment": "staggered (type II), with the lower conduction edge in SiO₂ and the higher valence edge in BN"}, "standard_errors": {}, "definitions": {"valence_offset_eV": "The film's valence edge less the substrate's.", "conduction_offset_eV": "The film's conduction edge less the substrate's.", "work_of_separation_J_per_m2": "The energy to part the interface into two relaxed slabs, with the film still strained.", "shortest_distance_across_A": "The shortest distance between an atom of the substrate and one of the film.", "interface_dipole_eV": "How far joining raises the film's levels against the substrate's, from where a common vacuum level puts them."}, "search": ["the learned potential PET-MAD, with D3's dispersion, relaxed 32 placings of 2 pairs of endings, and has a work of separation of 1.11 J/m² for the first joined cell, against its own bare slabs", "SiO₂(101) is made neutral by a partly filled outer plane, and ends, before relaxing and in 2 cells of its face, in O, Si₂O₂ at 1.6 Å, O₂ at 2.0 Å, Si₂O₂ at 2.5 Å", "BN ends, before relaxing and in one cell of its face, in BN, BN at 3.2 Å"], "other_endings": ["with SiO₂ ending in O, O at 0.4 Å, Si₂O at 0.9 Å, O₂ at 2.5 Å, the search's own cells rank 0.65 J/m² behind in the same DFT, and that pair was taken no further"], "bonding": "shortest distance across 2.70 Å (B–O, the film's atom first); contacts within 1.17 times their covalent radii and 0.7 Å of both atoms' shortest: none", "structure": {"cell_A": [[4.886, 0.0, 0.0], [0.0, 8.782, 0.0], [0.0, 0.0, 53.76]], "symbols": "O Si Si O O O O O O Si Si O O Si Si O O O O O O Si Si O O Si Si O O O O O O Si Si O O Si Si O O O O O O Si Si O O Si Si O O O O O O Si Si O B N B N B N B N B N B N B N B N B N B N B N B N B N B N B N B N B N B N B N B N B N B N B N B N B N B N B N B N B N B N B N B N B N B N B N B N B N B N B N B N B N B N B N B N B N B N B N B N", "substrate_atoms": 60, "positions_from_the_learned_potential_A": [[2.98, 2.51, 7.34], [4.62, 6.59, 9.39], [2.4, 2.22, 8.73], [3.55, 5.54, 8.94], [1.16, 1.14, 8.91], [1.74, 3.58, 9.51], [4.25, 8.09, 9.43], [1.18, 6.15, 9.76], [3.54, 1.76, 9.88], [2.33, 4.97, 9.9], [4.84, 0.84, 9.89], [2.95, 5.14, 11.38], [0.5, 0.66, 11.4], [0.0, 0.63, 12.93], [2.44, 5.02, 12.93], [3.66, 8.36, 13.0], [1.22, 3.97, 13.0], [1.92, 6.46, 13.44], [4.36, 2.07, 13.44], [1.22, 0.16, 13.88], [3.66, 4.56, 13.88], [2.44, 7.9, 13.95], [4.89, 3.5, 13.95], [2.97, 7.82, 15.47], [0.53, 3.43, 15.47], [0.0, 3.35, 16.99], [2.44, 7.74, 16.99], [3.66, 2.3, 17.06], [1.22, 6.69, 17.06], [1.92, 0.39, 17.5], [4.36, 4.78, 17.5], [1.22, 2.88, 17.94], [3.66, 7.27, 17.94], [2.44, 1.83, 18.01], [4.89, 6.22, 18.01], [2.97, 1.75, 19.53], [0.53, 6.14, 19.53], [0.0, 6.06, 21.05], [2.44, 1.67, 21.05], [3.66, 5.01, 21.12], [1.22, 0.62, 21.12], [1.92, 3.11, 21.56], [4.36, 7.5, 21.56], [1.21, 5.6, 22.0], [3.68, 1.21, 22.0], [2.45, 4.57, 22.07], [4.89, 0.14, 22.07], [3.02, 4.73, 23.58], [0.45, 8.64, 23.6], [0.63, 7.7, 24.9], [2.67, 2.97, 26.06], [4.46, 6.48, 25.07], [1.68, 2.32, 24.88], [2.81, 4.59, 26.08], [0.61, 0.03, 26.09], [2.03, 6.91, 24.86], [4.13, 2.29, 26.06], [3.06, 5.68, 24.9], [0.71, 1.66, 26.07], [1.69, 2.32, 27.23], [2.95, 1.83, 46.42], [4.17, 2.57, 46.42], [4.17, 2.53, 43.11], [2.94, 1.79, 43.11], [2.94, 1.81, 39.77], [4.16, 2.55, 39.77], [4.16, 2.55, 36.53], [2.94, 1.81, 36.53], [2.93, 1.81, 33.18], [4.15, 2.55, 33.18], [4.17, 2.53, 29.86], [2.95, 1.78, 29.87], [1.73, 8.42, 46.42], [2.95, 0.38, 46.42], [2.94, 0.34, 43.11], [1.72, 8.38, 43.11], [1.71, 8.39, 39.77], [2.94, 0.35, 39.77], [2.94, 0.35, 36.53], [1.72, 8.39, 36.53], [1.71, 8.4, 33.18], [2.93, 0.36, 33.18], [2.95, 0.33, 29.86], [1.73, 8.37, 29.87], [0.5, 1.83, 46.42], [1.73, 2.57, 46.42], [1.72, 2.53, 43.11], [0.5, 1.79, 43.11], [0.49, 1.81, 39.77], [1.71, 2.55, 39.77], [1.71, 2.55, 36.53], [0.49, 1.81, 36.53], [0.49, 1.81, 33.18], [1.71, 2.55, 33.18], [1.73, 2.53, 29.86], [0.5, 1.78, 29.87], [4.17, 8.42, 46.42], [0.5, 0.38, 46.42], [0.5, 0.34, 43.11], [4.17, 8.38, 43.11], [4.16, 8.39, 39.77], [0.49, 0.35, 39.77], [0.49, 0.35, 36.53], [4.16, 8.39, 36.53], [4.15, 8.4, 33.18], [0.49, 0.36, 33.18], [0.51, 0.33, 29.86], [4.17, 8.37, 29.87], [2.95, 6.22, 46.42], [4.17, 6.96, 46.42], [4.17, 6.92, 43.11], [2.94, 6.18, 43.11], [2.94, 6.2, 39.77], [4.16, 6.94, 39.77], [4.16, 6.94, 36.53], [2.94, 6.2, 36.53], [2.93, 6.2, 33.18], [4.15, 6.94, 33.18], [4.17, 6.92, 29.86], [2.95, 6.17, 29.87], [1.73, 4.03, 46.42], [2.95, 4.77, 46.42], [2.94, 4.73, 43.11], [1.72, 3.98, 43.11], [1.71, 4.0, 39.77], [2.94, 4.75, 39.77], [2.94, 4.74, 36.53], [1.72, 4.0, 36.53], [1.71, 4.0, 33.18], [2.93, 4.75, 33.18], [2.95, 4.72, 29.86], [1.73, 3.98, 29.87], [0.5, 6.22, 46.42], [1.73, 6.96, 46.42], [1.72, 6.92, 43.11], [0.5, 6.18, 43.11], [0.49, 6.2, 39.77], [1.71, 6.94, 39.77], [1.71, 6.94, 36.53], [0.49, 6.2, 36.53], [0.49, 6.2, 33.18], [1.71, 6.94, 33.18], [1.73, 6.92, 29.86], [0.5, 6.17, 29.87], [4.17, 4.03, 46.42], [0.5, 4.77, 46.42], [0.5, 4.73, 43.11], [4.17, 3.98, 43.11], [4.16, 4.0, 39.77], [0.49, 4.75, 39.77], [0.49, 4.74, 36.53], [4.16, 4.0, 36.53], [4.15, 4.0, 33.18], [0.49, 4.75, 33.18], [0.5, 4.72, 29.86], [4.17, 3.98, 29.87]], "relaxed_positions_A": [[2.98, 2.51, 7.34], [4.62, 6.59, 9.39], [2.4, 2.22, 8.73], [3.55, 5.54, 8.94], [1.16, 1.14, 8.91], [1.74, 3.58, 9.51], [4.25, 8.09, 9.43], [1.18, 6.15, 9.76], [3.54, 1.76, 9.88], [2.33, 4.97, 9.9], [4.84, 0.84, 9.89], [2.95, 5.14, 11.38], [0.5, 0.66, 11.4], [0.0, 0.63, 12.93], [2.44, 5.02, 12.93], [3.66, 8.36, 13.0], [1.22, 3.97, 13.0], [1.92, 6.46, 13.44], [4.36, 2.07, 13.44], [1.22, 0.16, 13.88], [3.66, 4.56, 13.88], [2.44, 7.9, 13.95], [4.89, 3.5, 13.95], [2.97, 7.82, 15.47], [0.53, 3.43, 15.47], [0.0, 3.35, 16.99], [2.44, 7.74, 16.99], [3.66, 2.3, 17.06], [1.22, 6.69, 17.06], [1.92, 0.39, 17.5], [4.36, 4.78, 17.5], [1.22, 2.88, 17.94], [3.66, 7.27, 17.94], [2.44, 1.83, 18.01], [4.89, 6.22, 18.01], [2.97, 1.75, 19.53], [0.53, 6.14, 19.53], [0.0, 6.06, 21.05], [2.44, 1.67, 21.05], [3.66, 5.01, 21.12], [1.22, 0.62, 21.12], [1.92, 3.11, 21.56], [4.36, 7.5, 21.56], [1.21, 5.6, 22.0], [3.68, 1.21, 22.0], [2.45, 4.57, 22.07], [4.88, 0.14, 22.07], [3.02, 4.74, 23.58], [0.45, 8.65, 23.6], [0.63, 7.7, 24.9], [2.67, 2.97, 26.04], [4.47, 6.47, 25.07], [1.68, 2.32, 24.86], [2.81, 4.6, 26.08], [0.61, 0.04, 26.09], [2.04, 6.93, 24.85], [4.12, 2.3, 26.03], [3.07, 5.69, 24.9], [0.71, 1.66, 26.04], [1.69, 2.33, 27.2], [2.94, 1.8, 46.35], [4.16, 2.54, 46.35], [4.16, 2.5, 43.04], [2.94, 1.76, 43.04], [2.93, 1.78, 39.7], [4.15, 2.52, 39.7], [4.15, 2.52, 36.46], [2.93, 1.78, 36.46], [2.93, 1.81, 33.17], [4.16, 2.56, 33.17], [4.16, 2.51, 29.91], [2.94, 1.77, 29.92], [1.72, 8.39, 46.35], [2.94, 0.35, 46.35], [2.94, 0.31, 43.04], [1.72, 8.35, 43.04], [1.71, 8.36, 39.7], [2.93, 0.32, 39.7], [2.93, 0.32, 36.46], [1.71, 8.36, 36.46], [1.71, 8.4, 33.17], [2.93, 0.36, 33.17], [2.94, 0.32, 29.89], [1.72, 8.36, 29.87], [0.5, 1.8, 46.35], [1.72, 2.54, 46.35], [1.72, 2.5, 43.04], [0.5, 1.76, 43.04], [0.49, 1.78, 39.7], [1.71, 2.52, 39.7], [1.71, 2.52, 36.46], [0.49, 1.78, 36.46], [0.49, 1.81, 33.17], [1.71, 2.56, 33.17], [1.72, 2.51, 29.9], [0.5, 1.77, 29.92], [4.17, 8.39, 46.35], [0.5, 0.35, 46.35], [0.5, 0.31, 43.04], [4.16, 8.35, 43.04], [4.15, 8.36, 39.7], [0.49, 0.32, 39.7], [0.49, 0.32, 36.46], [4.15, 8.36, 36.46], [4.16, 8.4, 33.17], [0.49, 0.36, 33.17], [0.5, 0.32, 29.89], [4.16, 8.36, 29.87], [2.94, 6.19, 46.35], [4.16, 6.93, 46.35], [4.16, 6.89, 43.04], [2.94, 6.15, 43.04], [2.93, 6.17, 39.7], [4.15, 6.91, 39.7], [4.15, 6.91, 36.46], [2.93, 6.17, 36.46], [2.93, 6.2, 33.16], [4.16, 6.95, 33.16], [4.17, 6.91, 29.86], [2.94, 6.16, 29.85], [1.72, 4.0, 46.35], [2.94, 4.74, 46.35], [2.94, 4.7, 43.04], [1.72, 3.95, 43.04], [1.71, 3.97, 39.7], [2.93, 4.72, 39.7], [2.93, 4.71, 36.46], [1.71, 3.97, 36.46], [1.71, 4.01, 33.17], [2.93, 4.75, 33.16], [2.94, 4.71, 29.87], [1.72, 3.97, 29.89], [0.5, 6.19, 46.35], [1.72, 6.93, 46.35], [1.72, 6.89, 43.04], [0.5, 6.15, 43.04], [0.49, 6.17, 39.7], [1.71, 6.91, 39.7], [1.71, 6.91, 36.46], [0.49, 6.17, 36.46], [0.49, 6.2, 33.16], [1.71, 6.95, 33.16], [1.72, 6.91, 29.86], [0.5, 6.16, 29.85], [4.17, 4.0, 46.35], [0.5, 4.74, 46.35], [0.5, 4.7, 43.04], [4.16, 3.95, 43.04], [4.15, 3.97, 39.7], [0.49, 4.72, 39.7], [0.49, 4.71, 36.46], [4.15, 3.97, 36.46], [4.16, 4.01, 33.17], [0.49, 4.75, 33.16], [0.5, 4.71, 29.87], [4.16, 3.97, 29.86]], "largest_force_eV_per_A": 0.009}, "notes_on_the_results": {"warnings": ["Alone, the slab of SiO₂ has states deep in its gap, as a face that isn't fully reconstructed does. Its bare levels, the dipole and the work may therefore be far from a real surface's, and so may the line-up where the crystals hardly bond.", "The joined cell has rearranged, moving an atom of Si in SiO₂ by 2.1 Å, and another search could end elsewhere.", "Alone, the slab of SiO₂ has rearranged, moving an atom of Si by 2.1 Å, much as in the joined cell. Its bare levels are that slab's, and the work is measured against it.", "The comparison with measurements had each search's own bare slabs and joined cell, so it doesn't test a work that is found this way."]}, "run_times": ["structure search with the learned potential PET-MAD and D3 (156 atoms): 789 s on 16 vCPUs (AMD EPYC).", "r²SCAN+rVV10 potentials and edges of a bulk crystal in our DFT code, 2 runs (4 to 6 atoms): 3 to 6 s each on 16 vCPUs (AMD EPYC).", "HSE06 band edges of a bulk crystal in our DFT code, 2 runs (4 to 6 atoms): 4 to 8 s each on 16 vCPUs (AMD EPYC).", "r²SCAN+rVV10 relaxation of a slab in our DFT code, 5 runs (60 to 156 atoms): 30 to 235 s each on 16 vCPUs (AMD EPYC, Intel Xeon).", "r²SCAN+rVV10 single point of a slab in our DFT code, 5 runs (60 to 156 atoms): 22 to 99 s each on 16 vCPUs (AMD EPYC).", "r²SCAN+rVV10 single point of the table's slab in our DFT code (60 atoms): 30 s on 16 vCPUs (AMD EPYC).", "r²SCAN+rVV10 single point of a slab in our DFT code, 2 runs (156 atoms): 117 to 150 s each on 16 vCPUs (Intel Xeon).", "r²SCAN+rVV10 single point of a slab in our DFT code, 2 runs (60 to 96 atoms): 39 to 41 s each on 8 vCPUs (AMD EPYC).", "potentials and band edges of a bulk crystal in our DFT code, in r²SCAN+rVV10, 2 runs (4 to 6 atoms): 7 to 9 s each on 16 vCPUs (AMD EPYC, Intel Xeon).", "search of a film's placings with the learned potential PET-MAD and D3 (156 atoms): 101 s on 16 vCPUs (AMD EPYC).", "r²SCAN+rVV10 relaxation of a slab in our DFT code (156 atoms): 217 s on 16 vCPUs (Intel Xeon).", "HSE06 band edges of SiO₂, at listed points and over the zone, in our DFT code (6 atoms): 9 s on 16 vCPUs (AMD EPYC).", "HSE06 band edges of BN, at listed points and over the zone, in our DFT code (4 atoms): 6 s on 16 vCPUs (AMD EPYC)."]}